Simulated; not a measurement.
{"series": "Adsorption of Br on hydroxylated crystalline oxides", "what_changes": "the oxide", "about": "These values are gathered from the members' own records, and the series may have further members that aren't given here. A pair of members is compared in the methods that have both. The methods disagree on it if two put it in opposite orders, each by more than any stated margin, and it's otherwise too close to tell if one is within that margin. Signs are counted likewise. A percentage is null where the mean size is within the margin. Agreement between methods doesn't show that they're right.", "quantities": [{"quantity": "adsorption energy, in eV", "methods_and_checks": ["Plane-wave PAW DFT, with one adsorbate in a periodic slab's cell. A learned potential proposed the poses, r²SCAN+rVV10 relaxed the best, and the other functionals took its lowest structure, which they relaxed again on metals and left as it was elsewhere, so another form may be lower in them. Each value is for the lowest structure found in which the adsorbate stays whole, counted from the clean slab and the free adsorbate, and is negative for binding. A member that reacted in every start, or in effect in its lowest structure, is missing. Reactions weren't searched for and no barrier was calculated, so a member with no remark on a lower product may be only metastable too. Members can also differ in their cell, as each one's coverage shows, and unlike surfaces in their slab's thickness and in how fully they're ended."], "members": [{"member": "hydroxylated α-Al₂O₃(0001), with 15.3 bridging OH per nm²", "note": "0.7 per nm²; Br partly bonded to the surface's O at 2.47 Å, hydrogen-bonded; its class is unchecked against measurements", "r²SCAN+rVV10": -0.99, "rev-vdW-DF2": -1.02, "RPBE-D3": -0.97, "HSE06-D3": -0.88, "ωB97M-V": -0.65}, {"member": "hydroxylated anatase TiO₂(001), with 4.7 terminal OH per nm²", "note": "0.8 per nm²; Br partly bonded to the surface's O at 2.50 Å, hydrogen-bonded; its class is unchecked against measurements", "r²SCAN+rVV10": -0.57, "rev-vdW-DF2": -0.58, "RPBE-D3": -0.5, "HSE06-D3": -0.51, "ωB97M-V": -0.3}, {"member": "hydroxylated monoclinic ZrO₂(-111), with 4.5 bridging OH per nm²", "note": "0.8 per nm²; Br bonded to the surface's Zr at 2.83 Å, hydrogen-bonded; its class is unchecked against measurements", "r²SCAN+rVV10": -1.21, "rev-vdW-DF2": -1.12, "RPBE-D3": -0.96, "HSE06-D3": -1.15, "ωB97M-V": -0.81}, {"member": "hydroxylated monoclinic HfO₂(-111), with 2.3 terminal OH and 2.3 bridging OH per nm²", "note": "0.8 per nm²; Br bonded to the surface's Hf at 2.81 Å, hydrogen-bonded; its class is unchecked against measurements", "r²SCAN+rVV10": -1.08, "rev-vdW-DF2": -1.01, "RPBE-D3": -0.84, "HSE06-D3": -0.98, "ωB97M-V": -0.67}], "agreement": {"margin": 0.05, "all methods": {"on_each_member's_sign": {"agree": 4, "disagree": 0}, "on_each_pair's_order": {"agree": 4, "disagree": 1, "too_close_to_tell": 1}}, "rev-vdW-DF2 against r²SCAN+rVV10": {"on_each_member's_sign": {"agree": 4, "disagree": 0}, "on_each_pair's_order": {"agree": 5, "disagree": 0, "too_close_to_tell": 1}, "mean_difference": 0.03, "mean_absolute_difference_as_percent_of_the_mean_size": 5.2, "mean_absolute_difference_in_changes_between_members_as_percent_of_their_mean_size": 21.9}, "RPBE-D3 against r²SCAN+rVV10": {"on_each_member's_sign": {"agree": 4, "disagree": 0}, "on_each_pair's_order": {"agree": 4, "disagree": 1, "too_close_to_tell": 1}, "mean_difference": 0.145, "mean_absolute_difference_as_percent_of_the_mean_size": 15.1, "mean_absolute_difference_in_changes_between_members_as_percent_of_their_mean_size": 42.8}, "HSE06-D3 against r²SCAN+rVV10": {"on_each_member's_sign": {"agree": 4, "disagree": 0}, "on_each_pair's_order": {"agree": 6, "disagree": 0}, "mean_difference": 0.0825, "mean_absolute_difference_as_percent_of_the_mean_size": 8.6, "mean_absolute_difference_in_changes_between_members_as_percent_of_their_mean_size": 9.5}, "ωB97M-V against r²SCAN+rVV10": {"on_each_member's_sign": {"agree": 4, "disagree": 0}, "on_each_pair's_order": {"agree": 5, "disagree": 0, "too_close_to_tell": 1}, "mean_difference": 0.355, "mean_absolute_difference_as_percent_of_the_mean_size": 36.9, "mean_absolute_difference_in_changes_between_members_as_percent_of_their_mean_size": 23.9}}}]}